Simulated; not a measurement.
{"material": "Pm-3m Sc₃InN(111) on 6H SiC(0001)B", "family": "metals on semiconductors and insulators", "design": {"substrate": "SiC 6H", "film": "Sc3InN", "fit": 1}, "method": "One abrupt interface between two stoichiometric slabs in vacuum, at 0 K, with the film strained to the substrate. Indices are on the axes of each space group's standard setting. Each crystal was relaxed beforehand in r²SCAN+rVV10 in VASP. The learned potential PET-MAD ranked its faces and endings, and with D3 chose the arrangement, and but for magnetic metals and some other magnets set the film's thinning and inner displacements and each slab's far face, which DFT holds as they are. r²SCAN+rVV10 in our DFT code (PAW, 480 eV, dipole correction) relaxed up to 6 Å on each side of the interface, and the same atoms of each slab alone, for up to three pairs of endings. The values are those of the pair with the highest work of separation less the cost of its two cuts, which is the potential's less what the bare slabs gain in DFT. Band edges are those of the unstrained bulk crystals in HSE06, plus any spin–orbit shift from r²SCAN in VASP, lined up by the atoms' potentials in each slab's middle, and followed to the interface along any field there.", "check_against_measurements": {"summary": "The barriers were compared with published measurements on 249 pairs, whatever face was measured and with a pair's two barriers related by its measured gap, and were 0.45 eV off for electrons and 0.53 for holes (root mean square), with the largest misses on wide gaps. Their differences between two substrates under one metal beat predicting none, though for electrons only narrowly without the gaps of over 5 eV, but those between two metals on one substrate didn't: they were 0.44 eV off against 0.38, though 70% of those measured at 0.2 eV or more had the right sign. The works were compared with those of 62 pairs, mostly from liquid drops on ceramics or glass and then raised by 28% (the median by which the solid metals' calculated surface energies exceed their liquids' measured surface tensions), and were 0.76 J/m² too high on average, most of all on nitrides, SiC and diamond, and their differences were worse than predicting none (1.04 against 0.54 J/m²). The dipole is unchecked. Where two metals' barriers were calculated to differ by 0.65 eV or more, the measured difference was typically a third of that, so a ranking of metals is the calculation's, and may not hold in real contacts. The 25 electron barriers that were calculated at 0.6 eV or less, with 1.5 eV or more for holes, were 0.5 eV too low on average. About a fifth of the library was added after this comparison: most of its magnets, ordered alloys and semimetals, every crystal of over 24 atoms, and those with Pr, Nd or a noble gas. Eleven electron barriers with those metals, seven of them Cr's, were then 0.77 eV off, or 0.43 without Cr on BN, which was 2.2 eV too low. Three more were stopped unfinished.", "properties": {"electron barrier": {"bar": "missed, with an error in a change of substrate of 0.63 eV, against a bar of 0.40 and 1.31 for predicting no change", "least_change_taken_as_resolved": "0.65 eV"}, "hole barrier": {"bar": "missed, with an error in a change of substrate of 0.80 eV, against a bar of 0.40 and 1.71 for predicting no change", "least_change_taken_as_resolved": "0.8 eV"}}, "failed": {"a barrier's change between two metals on one substrate": "an error of 0.44 eV, against a bar of 0.40 and 0.38 for predicting no change", "work of separation": "an error in a change of 1.04 J/m², against a bar of 0.45 and 0.54 for predicting no change"}}, "known_limit": "Against measurements of liquid metals on crystals with a gap, this method's works of separation did worse than predicting no change. They are those of ideal, clean faces, and can be many times the measured ones, above all on diamond, SiC and nitrides.", "warnings": ["Nothing tests how far the two crystals would react in time, or whether this interface could be grown. Other faces, endings or oxygen contents can give very different values."], "caution": "Some of these results are doubtful; see the notes after them.", "substrate": {"formula": "SiC", "space_group": "P6_3mc (6H)", "lattice_lengths_A": [3.074, 3.074, 15.086], "face": "(0001)B", "cells_in_the_ending": 4, "outer_planes_before_relaxing": "C₃, Si₄ at 0.6 Å, C₄ at 2.5 Å", "on_the_relaxed_bare_face": "each element's outermost atom lies at a depth of 0.0 Å for C and 0.5 Å for Si", "hse06_gap_eV": 2.91, "r2scan_rvv10_gap_without_spin_orbit_coupling_eV": 2.36, "spin_orbit_coupling_included": false, "bare_ionisation_energy_eV": 7.38, "bare_electron_affinity_eV": 4.46}, "film": {"formula": "Sc3InN", "space_group": "Pm-3m", "lattice_lengths_A": [4.453, 4.453, 4.453], "face": "(111)", "cells_in_the_ending": 1, "outer_planes_before_relaxing": "N, Sc₃In at 1.3 Å, N at 2.6 Å", "on_the_relaxed_bare_face": "each element's outermost atom lies at a depth of 0.0 Å for N, 0.8 Å for Sc and 1.0 Å for In", "note": "The lattice lengths are the unstrained crystal's, and the bare levels the strained film's.", "bare_work_function_eV": 4.7}, "fit": "1 cell of Sc₃InN(111) on 4 of SiC(0001)B, with [1-10] along [11-20], in 32.7 Å² and 97 atoms; the film is strained by −2.4% and −2.4% in the plane and +1.2% along its normal", "values": {"electron_barrier_eV": 0.45, "hole_barrier_eV": 2.47, "work_of_separation_J_per_m2": 4.65, "shortest_distance_across_A": 1.91, "interface_dipole_eV": -0.21}, "standard_errors": {"work_of_separation_J_per_m2": 0.06, "electron_barrier_eV": 0.14, "hole_barrier_eV": 0.14, "interface_dipole_eV": 0.5, "shortest_distance_across_A": 0.22}, "definitions": {"electron_barrier_eV": "The substrate's conduction edge less the Fermi level.", "hole_barrier_eV": "The Fermi level less the substrate's valence edge.", "work_of_separation_J_per_m2": "The energy to part the interface into two relaxed slabs, with the film still strained.", "shortest_distance_across_A": "The shortest distance between an atom of the substrate and one of the film.", "interface_dipole_eV": "How far joining raises the film's levels against the substrate's, from where a common vacuum level puts them.", "standard_errors": "Rough allowances for tied endings, a field in a slab, charge in r²SCAN's bands or a semimetal's gap on the k-mesh. They aren't statistical, and leave out the method's own error."}, "search": ["the learned potential PET-MAD, with D3's dispersion, relaxed 96 placings of 6 pairs of endings, and has a work of separation of 4.53 J/m² for this one", "SiC(0001)B is made neutral by a partly filled outer plane, and ends, before relaxing and in 4 cells of its face, in C₃, Si₄ at 0.6 Å, C₄ at 2.5 Å", "Sc₃InN ends, before relaxing and in one cell of its face, in N, Sc₃In at 1.3 Å, N at 2.6 Å"], "other_endings": ["in the same DFT with Sc₃InN ending in Sc₃In, N at 1.3 Å, Sc₃In at 2.6 Å, which ranks 0.10 J/m² behind: electron barrier 0.72 eV, hole barrier 2.20 eV, dipole −1.20 eV and work of separation 4.52 J/m², with a bare work function of 3.98 eV for Sc₃InN and Sc–C nearest across (its joined cell's furthest atom, of In, moved 0.30 Å; less sure, for a field in a slab and states deep in a bare slab's gap)", "another pair of endings ties with the first, in this ranking or in the potential's alone, so its values could have come first"], "bonding": "shortest distance across 1.91 Å (N–Si, the film's atom first); contacts within 1.17 times their covalent radii and 0.7 Å of both atoms' shortest: N–Si 9.2 per nm² at 1.91 Å, Sc–C 18.3 per nm² at 2.48–2.49 Å, Sc–Si 9.2 per nm² at 3.00 Å", "structure": {"cell_A": [[6.149, 0.0, 0.0], [-3.074, 5.325, 0.0], [0.0, 0.0, 48.0]], "symbols": "C Si Si Si Si C C C C Si Si Si Si C C C C Si Si Si Si C C C C Si Si Si Si C C C C Si Si Si Si C C C C Si Si Si Si C C C C Si Si Si Si C C C C Si Si Si Si C C C C Si Si Si Si C C C Sc Sc Sc In N Sc Sc Sc In N Sc Sc Sc In N Sc Sc Sc In N Sc Sc Sc In N", "substrate_atoms": 72, "positions_from_the_learned_potential_A": [[-1.54, 4.44, 7.09], [4.61, 0.89, 7.73], [3.13, 3.59, 7.98], [1.54, 0.82, 7.98], [-0.06, 3.59, 7.98], [1.54, 4.45, 8.44], [3.09, 1.77, 8.44], [-1.54, 4.44, 8.8], [-0.01, 1.77, 8.44], [1.54, 4.44, 10.41], [3.08, 1.77, 10.41], [-1.54, 4.44, 10.58], [-0.01, 1.77, 10.41], [6.13, 0.01, 11.06], [4.61, 2.64, 11.06], [3.09, 0.01, 11.06], [1.54, 2.66, 11.01], [0.0, 0.0, 12.96], [-1.54, 2.66, 12.96], [3.07, -0.0, 12.96], [1.54, 2.66, 12.96], [1.54, 4.44, 13.59], [3.07, 1.77, 13.59], [-1.54, 4.44, 13.59], [-0.0, 1.77, 13.59], [1.54, 4.44, 15.47], [3.07, 1.77, 15.47], [-1.54, 4.44, 15.47], [-0.0, 1.77, 15.47], [4.61, 0.89, 16.1], [3.07, 3.55, 16.1], [1.54, 0.89, 16.1], [-0.0, 3.55, 16.1], [4.61, 0.89, 17.98], [3.07, 3.55, 17.98], [1.54, 0.89, 17.98], [-0.0, 3.55, 17.98], [0.0, 0.0, 18.61], [-1.54, 2.66, 18.61], [3.07, -0.0, 18.61], [1.54, 2.66, 18.61], [0.0, 0.0, 20.5], [-1.54, 2.66, 20.5], [3.07, -0.0, 20.5], [1.54, 2.66, 20.5], [4.61, 0.89, 21.13], [3.07, 3.55, 21.13], [1.54, 0.89, 21.13], [-0.0, 3.55, 21.13], [4.61, 0.89, 23.02], [3.07, 3.55, 23.02], [1.54, 0.89, 23.02], [-0.0, 3.55, 23.02], [1.54, 4.44, 23.65], [3.07, 1.77, 23.65], [-1.54, 4.44, 23.65], [0.0, 1.77, 23.65], [1.54, 4.44, 25.52], [3.07, 1.77, 25.51], [-1.54, 4.44, 25.51], [0.0, 1.77, 25.51], [3.07, 5.32, 26.17], [4.61, 2.66, 26.1], [0.0, 5.32, 26.17], [1.54, 2.67, 26.17], [0.03, 0.02, 28.04], [4.61, 2.66, 27.96], [3.04, 0.02, 28.04], [1.54, 2.62, 28.04], [3.1, 1.79, 28.68], [-1.54, 4.4, 28.68], [-0.03, 1.79, 28.68], [3.11, 1.78, 40.85], [-0.04, 1.77, 40.85], [-1.54, 4.37, 40.85], [1.54, 4.42, 40.91], [4.6, 2.64, 39.55], [-0.01, 3.53, 38.27], [3.07, 3.53, 38.27], [4.61, 0.87, 38.26], [1.53, 0.87, 38.28], [1.53, 4.42, 36.97], [3.07, 5.31, 35.69], [-0.01, 5.31, 35.69], [1.53, 2.64, 35.69], [4.61, 2.65, 35.69], [1.53, 0.87, 34.41], [3.09, 1.77, 33.12], [-0.02, 1.77, 33.12], [-1.54, 4.4, 33.12], [1.54, 4.42, 33.04], [4.61, 2.65, 31.76], [-0.05, 3.51, 30.42], [3.12, 3.51, 30.42], [4.61, 0.94, 30.42], [1.53, 0.87, 30.86], [1.54, 4.43, 28.67]], "relaxed_positions_A": [[-1.54, 4.44, 7.09], [4.61, 0.89, 7.73], [3.13, 3.59, 7.98], [1.54, 0.82, 7.98], [-0.06, 3.59, 7.98], [1.54, 4.45, 8.44], [3.09, 1.77, 8.44], [-1.54, 4.44, 8.8], [-0.01, 1.77, 8.44], [1.54, 4.44, 10.41], [3.08, 1.77, 10.41], [-1.54, 4.44, 10.58], [-0.01, 1.77, 10.41], [6.13, 0.01, 11.06], [4.61, 2.64, 11.06], [3.09, 0.01, 11.06], [1.54, 2.66, 11.01], [0.0, 0.0, 12.96], [-1.54, 2.66, 12.96], [3.07, 0.0, 12.96], [1.54, 2.66, 12.96], [1.54, 4.44, 13.59], [3.07, 1.77, 13.59], [-1.54, 4.44, 13.59], [0.0, 1.77, 13.59], [1.54, 4.44, 15.47], [3.07, 1.77, 15.47], [-1.54, 4.44, 15.47], [0.0, 1.77, 15.47], [4.61, 0.89, 16.1], [3.07, 3.55, 16.1], [1.54, 0.89, 16.1], [0.0, 3.55, 16.1], [4.61, 0.89, 17.98], [3.07, 3.55, 17.98], [1.54, 0.89, 17.98], [0.0, 3.55, 17.98], [0.0, 0.0, 18.61], [-1.54, 2.66, 18.61], [3.07, 0.0, 18.61], [1.54, 2.66, 18.61], [0.0, 0.0, 20.5], [-1.54, 2.66, 20.5], [3.07, 0.0, 20.5], [1.54, 2.66, 20.5], [4.61, 0.89, 21.13], [3.07, 3.55, 21.13], [1.54, 0.89, 21.13], [0.0, 3.55, 21.13], [4.61, 0.89, 23.02], [3.07, 3.55, 23.02], [1.54, 0.89, 23.02], [0.0, 3.55, 23.02], [1.54, 4.44, 23.64], [3.07, 1.77, 23.64], [-1.54, 4.44, 23.64], [0.0, 1.77, 23.64], [1.54, 4.44, 25.53], [3.07, 1.77, 25.53], [-1.54, 4.44, 25.53], [-0.0, 1.77, 25.53], [3.07, 5.32, 26.17], [4.61, 2.66, 26.11], [0.01, 5.32, 26.17], [1.54, 2.67, 26.17], [0.03, 0.02, 28.06], [4.61, 2.66, 27.99], [3.04, 0.02, 28.06], [1.54, 2.62, 28.06], [3.1, 1.79, 28.66], [-1.54, 4.4, 28.66], [-0.03, 1.79, 28.67], [3.11, 1.79, 40.85], [-0.03, 1.78, 40.85], [-1.54, 4.38, 40.85], [1.54, 4.43, 40.91], [4.61, 2.65, 39.55], [-0.0, 3.54, 38.26], [3.07, 3.54, 38.26], [4.61, 0.88, 38.26], [1.54, 0.88, 38.28], [1.54, 4.43, 36.97], [3.07, 5.32, 35.68], [-0.0, 5.32, 35.68], [1.54, 2.65, 35.68], [4.61, 2.66, 35.68], [1.54, 0.88, 34.39], [3.1, 1.78, 33.11], [-0.02, 1.78, 33.11], [-1.54, 4.4, 33.11], [1.54, 4.43, 33.06], [4.61, 2.65, 31.78], [-0.05, 3.52, 30.45], [3.12, 3.52, 30.45], [4.61, 0.94, 30.45], [1.54, 0.88, 30.83], [1.53, 4.44, 28.65]], "largest_force_eV_per_A": 0.042}, "notes_on_the_results": {"warnings": ["The slab of SiC carries a field, by which its levels are put 0.22 eV higher at the interface than in its middle. The values are less sure for that.", "Alone, the slab of SiC has states deep in its gap, as a face that isn't fully reconstructed does. Its bare levels, the dipole and the work may therefore be far from a real surface's, and so may the line-up where the crystals hardly bond."]}, "run_times": ["structure search with the learned potential PET-MAD and D3 (97 atoms): 652 s on 16 vCPUs (AMD EPYC).", "r²SCAN+rVV10 potentials and edges of a bulk crystal in our DFT code (12 atoms): 10 s on 16 vCPUs (AMD EPYC).", "HSE06 band edges of a bulk crystal in our DFT code (12 atoms): 13 s on 16 vCPUs (Intel Xeon).", "r²SCAN+rVV10 relaxation of a slab in our DFT code, 5 runs (25 to 97 atoms): 44 to 306 s each on 16 vCPUs (AMD EPYC).", "r²SCAN+rVV10 single point of a slab in our DFT code, 5 runs (25 to 97 atoms): 34 to 132 s each on 16 vCPUs (AMD EPYC, Intel Xeon)."]}